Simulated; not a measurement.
{"property": "cleavage with guests", "host": "Si", "host_structure": "diamond-cubic", "plane": "(1 1 0)", "guest": "H between sites", "coverage": "4.78 per nm², which is 1 in 1 of the plane's own cells", "series": ["The cleavage of diamond-cubic Si on (1 1 0), with guests between sites, 1 in 1 cell", "The cleavage of diamond-cubic Si on (1 1 0), with H between sites"], "definition": "The guests lie in an ordered sheet at the cut. The work of separation is the energy to part the crystal at a cut, per unit area, and so is the sum of the two new faces' energies. The rigid one moves the two sides apart with no atom relaxed, and the traction is its slope with the opening. The relaxed work's change for each guest is the guest's energy on the new face less that in the crystal, which is the segregation energy in Rice and Wang's theory of embrittlement. A negative one weakens the crystal. The number of guests is fixed, as in a fast fracture, and every cell is neutral. The relaxed work takes them from their lowest form in the crystal to their lowest on a face, and the rigid one parts the crystal as it has relaxed around them. The rigid values are those of one cut. The cut one layer further along, or one that leaves the guests on the other half, can be weaker. Other defects of the same atoms in the crystal, such as a guest on a host atom's site, with that atom pushed out, weren't searched, and may be lower. The z axis is the plane's normal, so a slab's upper face is (1 1 0).", "method": "r²SCAN in VASP 6.6.1 (a patched build), on 18 sites that are 17.3 Å thick, in a cell of 3.85 × 5.44 Å, with about 12.5 Å of vacuum once they're apart. The learned potential PET-MAD ranked the plane's cuts, of which r²SCAN's lowest was taken, and searched the clean faces for a reconstruction in this cell. It then relaxed the guest from a grid over the faces and from just under them, and from the crystal's empty spheres and bonds near the cut, in 232 relaxations. r²SCAN relaxed the lowest forms, and every value and structure here is DFT's. In the crystal the plane's lattice and the cell's lean were held, and its height relaxed on the coarser mesh, so the traction at no opening isn't quite zero. Moments were tried with the guest in the crystal and on a face. Proposed forms in which a layer peels off, or a whole dense plane of a clean face slides onto other sites, were left out, since in a metastable crystal they begin another phase. The slab's middle, with 6 of its atoms, was held as in the crystal. The rest was relaxed on 20 k-points, and the energy is on 50 k-points, with Gaussian smearing of 0.1 eV and, where its faces differ, a dipole correction. A relaxation had that only if the slab has a gap and its two vacuum levels differ by over 1 eV. The closed cell has the same points in the plane, and its cut was opened by lengthening its third vector, with fewer points along that as it opens. All values are from plane waves to 600 eV and the PAW datasets Si and H_GW. Stresses were corrected for the basis's Pulay stress. Moments, parallel on each face, were tried on the atoms that lose bonds, in the rigid cut and in any low slab with a gap under 0.6 eV. A magnetic state is given if it's over 4 meV lower, so where moments are just setting in, a traction can be too high by a few per cent of the peak. PBEsol and r²SCAN+rVV10 repeated the key energies, and the traction at r²SCAN's peak, as single points on its structures, strained to their own lattices, but for r²SCAN+rVV10, which is on r²SCAN's. HSE06 repeated the relaxed work on the unstrained structures and 12 k-points, with r²SCAN's change to the finer mesh added. The other functionals had the starting moments of r²SCAN's magnetic states, and tried no others. But where the guest's odd electron had no moment, HSE06 was also run with the cell's moment held at 1 μB, and the lower state is given. Holding it raised the closed cell by 0.04 eV. Bader's charges are from critic2. Its grid moves them by up to 0.02 e among the perfect crystal's like atoms, whose mean is given. In Si's buckled faces they make the raised atoms positive, though those are usually held to take the electrons, so they aren't a measure of how the dangling bonds are filled. Neighbours are listed out to 2.87 Å, or to 1.22 times the nearest one's distance if that is more, and gaps are those on the k-mesh. There is no spin–orbit coupling, zero-point motion or temperature.", "known_errors": "Values of this sort haven't been checked against measurements. In a few tests, a finer k-mesh, a thicker slab or single points in a second code, our DFT code, moved a guest's change in the relaxed work by about 0.01 eV, or under 1% of its cell's work. A harder search of 9 random cases moved none by over 0.01 eV. Those forms are included, but a face, or a guest on a site, may have a lower one too. The changes in the rigid work and the traction depend far more on the guest's form, and on how it lies to the cut: with N in AlN, two equally low forms give the first as 0.0 and −1.0 eV. ", "doubts": ["Some of these results are doubtful; see the notes after them."], "change_in_the_relaxed_work_eV_per_guest": {"r2SCAN": -2.46, "PBEsol": -1.98, "r2SCAN+rVV10": -2.46, "HSE06": -2.58}, "agreement_on_that_change": "The methods agree on the sign. They span 0.6 eV, or 25% of their mean size.", "change_in_the_relaxed_work_percent": {"r2SCAN": -54.4, "PBEsol": -47.2, "r2SCAN+rVV10": -50.6, "HSE06": -57.1}, "change_in_the_rigid_work_eV_per_guest": {"r2SCAN": -2.33, "PBEsol": -2.22, "r2SCAN+rVV10": -2.35}, "change_in_the_peak_traction_percent": {"r2SCAN": -40.2, "PBEsol": -38.1, "r2SCAN+rVV10": -39.2}, "agreement_on_the_traction's_change": "The methods agree on the sign. They span 2.1 percentage points, or 5% of their mean size.", "relaxed_work_of_separation_J_per_m2": {"with_guests": {"r2SCAN": 1.579, "PBEsol": 1.696, "r2SCAN+rVV10": 1.841, "HSE06": 1.485}, "clean": {"r2SCAN": 3.46, "PBEsol": 3.21, "r2SCAN+rVV10": 3.73, "HSE06": 3.46}}, "peak_traction_GPa": {"with_guests": {"r2SCAN": 15.3, "PBEsol": 15.1, "r2SCAN+rVV10": 15.9}, "clean": {"r2SCAN": 25.6, "PBEsol": 24.4, "r2SCAN+rVV10": 26.1}}, "cut": {"bonds_broken_in_the_cell": "2 Si–Si of 2.36 Å", "outermost_atoms": "2 Si on both faces", "gap_between_its_atomic_planes_ang": 1.92}, "perfect_crystal_r2SCAN": {"space_group": "Fd-3m (227)", "conventional_cell_to_which_the_indices_refer": {"a_ang": 5.44}, "gap_eV": 0.8, "atoms": [{"element": "Si", "neighbours_ang": "4 Si at 2.356", "bader_charge_e": 0.0}]}, "guest_in_the_crystal_r2SCAN": {"distance_from_the_cut's_middle_ang": 0.0, "neighbours_ang": "2 Si at 1.663", "bader_charge_e": -0.64, "expansion_along_the_normal_ang": 0.38, "gap_eV": 0.0, "starts_on_the_coarser_mesh": [{"start": "one of the search's", "ended": "as the one given"}, {"start": "one of the search's", "energy_eV": 0.29, "distance_from_the_cut's_middle_ang": 1.01, "neighbours_ang": "1 Si at 1.564, 1 Si at 1.724, 1 Si at 2.429"}, {"start": "one of the search's", "energy_eV": 0.09, "distance_from_the_cut's_middle_ang": 0.98, "neighbours_ang": "1 Si at 1.658, 2 Si at 1.936"}, {"start": "a trial of moments on every atom", "energy_eV": 0.28, "distance_from_the_cut's_middle_ang": 1.01, "neighbours_ang": "1 Si at 1.564, 1 Si at 1.724, 1 Si at 2.429", "moment_muB": 0.0}, {"start": "the largest empty sphere, with a moment", "energy_eV": 0.09, "distance_from_the_cut's_middle_ang": 0.97, "neighbours_ang": "1 Si at 1.658, 2 Si at 1.936"}, {"start": "a shake of the best", "energy_eV": 0.0}], "structure": {"cell_ang": [[3.847, 0.0, 0.0], [0.0, 5.44, 0.0], [-1.923, -2.72, 17.688]], "atoms_ang": ["Si 3.844 5.707 1.379", "Si 1.920 1.535 1.090", "Si 5.767 8.279 3.043", "Si 3.844 4.188 3.132", "Si 7.690 10.962 5.048", "Si 5.767 6.880 4.969", "Si 9.614 13.639 6.917", "Si 7.690 9.558 6.948", "Si 11.537 16.320 8.882", "Si 9.614 12.241 8.829", "Si 13.460 19.003 10.763", "Si 11.537 14.922 10.794", "Si 15.384 21.681 12.742", "Si 13.460 17.598 12.664", "Si 17.307 24.373 14.579", "Si 15.384 20.281 14.668", "Si 19.230 27.026 16.621", "Si 17.307 22.854 16.332", "H 3.844 4.760 0.011"]}}, "guest_on_a_face_r2SCAN": {"face": "upper", "height_over_the_host's_outermost_atom_ang": 1.21, "neighbours_ang": "1 Si at 1.491", "bader_charge_e": -0.62, "moment_muB": 0.0, "slab_gap_eV": 0.0, "work_function_eV": {"upper_face": 4.59, "lower_face": 5.24}, "moment_muB_per_cell": 0.95, "starts_on_the_coarser_mesh": [{"start": "one of the search's", "energy_eV": 0.18, "face": "upper", "height_over_the_host's_outermost_atom_ang": 1.17, "neighbours_ang": "1 Si at 1.492"}, {"start": "a trial of moments", "ended": "as the one given"}, {"start": "a shake of the best", "energy_eV": 0.0}], "structure": {"cell_ang": [[3.847, 0.0, 0.0], [0.0, 5.44, 0.0], [0.0, 0.0, 27.9]], "atoms_ang": ["Si 3.845 5.836 6.759", "Si 1.921 1.517 6.067", "Si 5.768 8.138 8.129", "Si 3.845 4.035 8.189", "Si 7.691 10.894 10.102", "Si 5.768 6.814 10.083", "Si 9.615 13.600 12.020", "Si 7.691 9.520 12.020", "Si 11.538 16.320 13.943", "Si 9.615 12.240 13.943", "Si 13.461 19.040 15.867", "Si 11.538 14.960 15.867", "Si 15.385 21.766 17.785", "Si 13.461 17.684 17.797", "Si 17.308 24.489 19.715", "Si 15.385 20.403 19.715", "Si 19.231 27.247 21.571", "Si 17.308 23.113 21.638", "H 1.921 2.229 22.845"]}}, "clean_slab_r2SCAN": {"slab_gap_eV": 0.0, "work_function_eV": 5.22, "largest_move_from_the_crystal's_sites_ang": 0.64}, "rigid_opening_with_guests_r2SCAN": {"columns": ["opening_ang", "energy_J_per_m2", "traction_GPa", "gap_eV", "largest_moment_muB"], "rows": ["0 | 0.0 | 0.12 | 0.0 | –", "0.25 | 0.18 | 12.3 | 0.0 | –", "0.45 | 0.464 | 15.3 | 0.0 | –", "0.65 | 0.755 | 14.5 | 0.0 | 0.18", "0.9 | 1.099 | 12.9 | 0.0 | 0.2", "1.4 | 1.626 | 7.7 | 0.12 | 0.2", "2.2 | 2.017 | 1.58 | 0.0 | 0.23", "apart | 2.113 | – | 0.0 | 0.25"]}, "rigid_opening_clean_r2SCAN": {"columns": ["opening_ang", "energy_J_per_m2", "traction_GPa", "gap_eV", "largest_moment_muB"], "rows": ["0 | 0.0 | 0.0 | 0.79 | –", "0.25 | 0.24 | 17.1 | 0.73 | –", "0.45 | 0.652 | 23.3 | 0.66 | –", "0.65 | 1.145 | 25.5 | 0.54 | –", "0.73 | 1.35 | 25.6 | 0.47 | –", "0.9 | 1.781 | 25.0 | 0.31 | –", "1.4 | 2.89 | 18.2 | 0.0 | –", "2.2 | 3.679 | 3.86 | 0.0 | 0.22", "apart | 3.896 | – | 0.0 | 0.24"]}, "notes_on_the_results": {"doubts": ["Even in the plane's own cell, the clean faces are a reconstruction that the search found, and which may need heat to form. Relaxed as they were cut, their work without spin is 0.48 J/m², or 14%, higher."]}, "run_times": ["r²SCAN relaxation of the crystal, in VASP (2 atoms): 70 s on 16 vCPUs (AMD EPYC).", "a search of cuts and their faces on the learned potential PET-MAD (18 atoms): 143 s on 16 vCPUs (AMD EPYC).", "r²SCAN relaxation of a slab, in VASP, 8 runs (18 to 19 atoms): 82 to 2,052 s each on 16 vCPUs (AMD EPYC, Intel Xeon).", "r²SCAN trial of moments, in VASP, 4 runs (18 to 19 atoms): 127 to 282 s each on 16 vCPUs (AMD EPYC).", "r²SCAN relaxation of a slab, from a shake, in VASP, 2 runs (18 to 19 atoms): 363 to 849 s each on 16 vCPUs (AMD EPYC).", "a search of faces in a wider cell on the learned potential PET-MAD (18 atoms): 137 s on 16 vCPUs (Intel Xeon).", "a search of a guest's sites on the learned potential PET-MAD (18 atoms): 89 s on 16 vCPUs (Intel Xeon).", "r²SCAN single point of the closed cell, in VASP, 5 runs (18 to 19 atoms): 42 to 123 s each on 16 vCPUs (AMD EPYC, Intel Xeon).", "r²SCAN single point of a slab, in VASP, 6 runs (18 to 19 atoms): 126 to 804 s each on 16 vCPUs (AMD EPYC, Intel Xeon).", "r²SCAN single point of a partly opened cut, in VASP, 13 runs (18 to 19 atoms): 120 to 995 s each on 16 vCPUs (AMD EPYC).", "PBEsol relaxation of the crystal, in VASP (2 atoms): 32 s on 16 vCPUs (AMD EPYC).", "PBEsol single point of the closed cell, in VASP, 2 runs (18 to 19 atoms): 44 to 51 s each on 16 vCPUs (AMD EPYC).", "PBEsol single point of a slab, in VASP, 6 runs (18 to 19 atoms): 46 to 466 s each on 16 vCPUs (AMD EPYC, Intel Xeon).", "PBEsol single point of a partly opened cut, in VASP, 2 runs (18 to 19 atoms): 46 to 78 s each on 16 vCPUs (AMD EPYC).", "r²SCAN+rVV10 single point of the closed cell, in VASP, 2 runs (18 to 19 atoms): 92 to 126 s each on 16 vCPUs (AMD EPYC).", "r²SCAN+rVV10 single point of a slab, in VASP, 4 runs (18 to 19 atoms): 222 to 1,836 s each on 16 vCPUs (AMD EPYC, Intel Xeon).", "r²SCAN+rVV10 single point of a partly opened cut, in VASP, 2 runs (18 to 19 atoms): 135 to 160 s each on 16 vCPUs (AMD EPYC, Intel Xeon).", "HSE06 single point of the closed cell, in VASP, 3 runs (18 to 19 atoms): 254 to 454 s each on 32 vCPUs (AMD EPYC, Intel Xeon).", "HSE06 single point of a slab, in VASP, 2 runs (18 to 19 atoms): 311 to 572 s each on 32 vCPUs (AMD EPYC).", "a search of a guest's sites under the faces on the learned potential PET-MAD, 2 runs (18 atoms): 24 to 27 s each on 16 vCPUs (Intel Xeon).", "a search of a guest's sites in the crystal on the learned potential PET-MAD (18 atoms): 76 s on 16 vCPUs (AMD EPYC).", "r²SCAN relaxation of the crystal with its guest, in VASP, 5 runs (19 atoms): 178 to 2,942 s each on 16 vCPUs (AMD EPYC, Intel Xeon).", "r²SCAN relaxation of the crystal with its guest, from a shake, in VASP (19 atoms): 451 s on 16 vCPUs (AMD EPYC)."]}